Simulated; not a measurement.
{"material": "P2₁/c La₂Si₂O₇(001) on P-3m1 Nd₂O₂Se(0001)", "family": "junctions of semiconductors and insulators", "design": {"substrate": "Nd2O2Se", "film": "La2Si2O7", "fit": 1}, "method": "One abrupt interface between two stoichiometric slabs in vacuum, at 0 K, with the film strained to the substrate. Indices are on the axes of each space group's standard setting. Each crystal was relaxed beforehand in r²SCAN+rVV10 in VASP. The learned potential PET-MAD ranked its faces and endings, and with D3 chose the arrangement, and but for magnetic metals and some other magnets set the film's thinning and inner displacements and each slab's far face, which DFT holds as they are. r²SCAN+rVV10 in our DFT code (PAW, 480 eV, dipole correction) relaxed up to 6 Å on each side of the interface, and the same atoms of each slab alone, for up to three pairs of endings. The values are those of the pair with the highest work of separation less the cost of its two cuts, which is the potential's less what the bare slabs gain in DFT. Band edges are those of the unstrained bulk crystals in HSE06, plus any spin–orbit shift from r²SCAN in VASP, lined up by the atoms' potentials in each slab's middle, and followed to the interface along any field there.", "check_against_measurements": {"summary": "The valence offsets were compared with published measurements on 103 pairs, whatever face was measured, and the conduction offsets on 40, many of them derived from measured gaps. They were 0.91 and 0.93 eV off (root mean square). Half of the valence offsets were within 0.38 eV, but 19 missed by over 1 eV, and the worst by 3.9 eV. Sorted afterwards, those with a face that is said to be made neutral by a partly filled plane, or with a warning of a field, did no better than predicting no change, and those with a gap of over 6 eV were about 1.2 eV off. The work and the dipole are unchecked. About a fifth of the library was added after this comparison: most of its magnets, ordered alloys and semimetals, every crystal of over 24 atoms, and those with Pr, Nd or a noble gas.", "properties": {"valence offset": {"bar": "missed, with a mean error in a change of 0.92 eV, against a bar of 0.35 and 1.76 for predicting no change", "least_change_taken_as_resolved": "0.95 eV"}, "conduction offset": {"bar": "missed, with a mean error in a change of 0.70 eV, against a bar of 0.35 and 1.42 for predicting no change", "least_change_taken_as_resolved": "0.95 eV"}}}, "warnings": ["The 4f electrons of Nd are held in the core, as for a trivalent atom, by pslibrary's PAW files with an added f projector that was set by agreement with VASP.", "In real Nd₂O₂Se, 4f levels can lie inside this gap, which may then be narrower, and neither code has them.", "Only those faces of La₂Si₂O₇ that have small cells were tried, so it may have one of lower energy.", "Nothing tests how far the two crystals would react in time, or whether this interface could be grown. Other faces, endings or oxygen contents can give very different values."], "caution": "Some of these results are doubtful; see the notes after them.", "substrate": {"formula": "Nd2O2Se", "space_group": "P-3m1", "lattice_lengths_A": [3.991, 3.991, 7.023], "face": "(0001)", "cells_in_the_ending": 1, "outer_planes_before_relaxing": "O, Nd at 0.6 Å, Se at 2.6 Å", "on_the_relaxed_bare_face": "each element's outermost atom lies at a depth of 0.0 Å for O, 0.6 Å for Nd and 2.6 Å for Se", "hse06_gap_eV": 2.98, "r2scan_rvv10_gap_without_spin_orbit_coupling_eV": 2.46, "spin_orbit_coupling_included": true, "bare_ionisation_energy_eV": 4.85, "bare_electron_affinity_eV": 1.87}, "film": {"formula": "La2Si2O7", "space_group": "P2_1/c", "lattice_lengths_A": [5.424, 8.746, 14.177], "face": "(001)", "cells_in_the_ending": 1, "outer_planes_before_relaxing": "LaO₂, SiO at 0.9 Å, LaO₂ at 2.1 Å, O₂ at 2.4 Å", "on_the_relaxed_bare_face": "each element's outermost atom lies at a depth of 0.0 Å for O, 0.9 Å for La and 1.2 Å for Si", "note": "The lattice lengths are the unstrained crystal's, and the bare levels the strained film's.", "hse06_gap_eV": 6.95, "r2scan_rvv10_gap_without_spin_orbit_coupling_eV": 5.57, "spin_orbit_coupling_included": true, "bare_ionisation_energy_eV": 7.12, "bare_electron_affinity_eV": 0.18}, "fit": "2 cells of La₂Si₂O₇(001) on 7 of Nd₂O₂Se(0001), with [110] along [5-4-10], in 96.5 Å² and 237 atoms; the film is strained by +4.5% and −2.7% in the plane and −0.9% along its normal", "values": {"valence_offset_eV": -2.85, "conduction_offset_eV": 1.11, "work_of_separation_J_per_m2": 1.07, "shortest_distance_across_A": 2.17, "interface_dipole_eV": -0.58, "alignment": "straddling (type I), with the lower conduction edge in Nd₂O₂Se and the higher valence edge in Nd₂O₂Se"}, "standard_errors": {}, "definitions": {"valence_offset_eV": "The film's valence edge less the substrate's.", "conduction_offset_eV": "The film's conduction edge less the substrate's.", "work_of_separation_J_per_m2": "The energy to part the interface into two relaxed slabs, with the film still strained.", "shortest_distance_across_A": "The shortest distance between an atom of the substrate and one of the film.", "interface_dipole_eV": "How far joining raises the film's levels against the substrate's, from where a common vacuum level puts them."}, "search": ["the learned potential PET-MAD, with D3's dispersion, relaxed 64 placings of 2 pairs of endings, and has a work of separation of 1.03 J/m² for this one", "Nd₂O₂Se ends, before relaxing and in one cell of its face, in O, Nd at 0.6 Å, Se at 2.6 Å", "La₂Si₂O₇ ends, before relaxing and in one cell of its face, in LaO₂, SiO at 0.9 Å, LaO₂ at 2.1 Å, O₂ at 2.4 Å", "the potential has no spin, and was given La in place of Nd"], "other_endings": ["in the same DFT with La₂Si₂O₇ ending in LaO, O at 0.4 Å, SiO at 1.2 Å, LaO₂ at 2.4 Å, which ranks 0.37 J/m² behind: valence offset −2.58 eV, conduction offset +1.39 eV, dipole +0.51 eV and work of separation 0.87 J/m², with a bare ionisation energy of 7.94 eV for La₂Si₂O₇ and La–O nearest across (its joined cell's furthest atom, of La, moved 1.47 Å; less sure, for a rearranged joined cell and a rearranged bare slab)"], "bonding": "shortest distance across 2.17 Å (La–O, the film's atom first); contacts within 1.17 times their covalent radii and 0.7 Å of both atoms' shortest: La–O 3.1 per nm² at 2.17–2.92 Å, O–Nd 7.3 per nm² at 2.41–2.86 Å, Si–Nd 1.0 per nm² at 3.44 Å, La–Nd 1.0 per nm² at 4.20 Å", "structure": {"cell_A": [[-1.995, 10.368, 0.0], [-7.981, -6.912, 0.0], [0.0, 0.0, 56.0]], "symbols": "O Nd Se Nd O O Nd Se Nd O O Nd Se Nd O O Nd Se Nd O O Nd Se Nd O O Nd Se Nd O O Nd Se Nd O O Nd Se Nd O O Nd Se Nd O O Nd Se Nd O O Nd Se Nd O O Nd Se Nd O O Nd Se Nd O O Nd Se Nd O O Nd Se Nd O O Nd Se Nd O O Nd Se Nd O O Nd Se Nd O O Nd Se Nd O O Nd Se Nd O O Nd Se Nd O O O La Si O O La O O O Si Si O O O La O O Si La O O O O La Si O O La O O O Si Si O O O La O O Si La O O O O La Si O O La O O O Si Si O O O La O O Si La O O O O La Si O O La O O O Si Si O O O La O O Si La O O O O La Si O O La O O O Si Si O O O La O O Si La O O O O La Si O O La O O O Si Si O O O La O O Si La O O", "substrate_atoms": 105, "positions_from_the_learned_potential_A": [[-5.99, -1.15, 7.57], [-3.99, -2.3, 8.14], [-5.99, -3.45, 10.25], [-5.99, -1.15, 12.35], [-3.99, -2.3, 12.96], [-5.99, -1.15, 14.72], [-3.99, -2.3, 15.33], [-5.99, -3.46, 17.35], [-5.99, -1.15, 19.38], [-3.99, -2.3, 19.98], [-5.99, -1.15, 21.74], [-3.98, -2.3, 22.41], [-5.86, -3.42, 24.46], [-5.99, -1.36, 26.96], [-4.07, -2.69, 27.19], [-7.98, 2.3, 7.57], [-5.99, 1.15, 8.14], [-7.98, 0.0, 10.25], [-7.98, 2.3, 12.35], [-5.99, 1.15, 12.96], [-7.98, 2.3, 14.72], [-5.99, 1.15, 15.33], [-7.98, 0.0, 17.35], [-7.98, 2.3, 19.38], [-5.99, 1.15, 19.98], [-7.98, 2.3, 21.74], [-5.99, 1.15, 22.42], [-7.85, -0.01, 24.6], [-8.14, 2.4, 26.64], [-5.92, 2.83, 27.67], [-3.99, 2.3, 7.57], [-2.0, 1.15, 8.14], [-3.99, 0.0, 10.25], [-3.99, 2.3, 12.35], [-2.0, 1.15, 12.96], [-3.99, 2.3, 14.72], [-2.0, 1.15, 15.33], [-3.99, 0.0, 17.35], [-3.99, 2.3, 19.38], [-2.0, 1.15, 19.98], [-3.99, 2.3, 21.74], [-2.01, 1.16, 22.4], [-4.07, 0.01, 24.59], [-3.83, 2.37, 26.58], [-1.77, 1.33, 27.25], [-5.99, 5.76, 7.57], [-3.99, 4.61, 8.14], [-5.99, 3.46, 10.25], [-5.99, 5.76, 12.35], [-3.99, 4.61, 12.96], [-5.99, 5.76, 14.72], [-3.99, 4.61, 15.33], [-5.99, 3.46, 17.35], [-5.99, 5.76, 19.38], [-3.99, 4.61, 19.98], [-5.99, 5.76, 21.74], [-4.02, 4.62, 22.4], [-6.0, 3.44, 24.48], [-5.93, 5.45, 26.73], [-3.73, 4.6, 27.31], [-7.98, -4.61, 7.57], [-7.98, 4.61, 8.14], [-0.0, 0.0, 10.25], [-7.98, -4.61, 12.35], [-7.98, 4.61, 12.96], [-7.98, -4.61, 14.72], [-7.98, 4.61, 15.33], [0.0, 0.0, 17.35], [-7.98, -4.61, 19.38], [-7.98, 4.61, 19.98], [-7.98, -4.61, 21.74], [-7.98, 4.61, 22.4], [-0.04, -0.02, 24.42], [-7.94, -4.48, 26.18], [-8.36, 4.75, 27.46], [-2.0, 5.76, 7.57], [-7.98, -2.3, 8.14], [-2.0, 3.46, 10.25], [-2.0, 5.76, 12.35], [-7.98, -2.3, 12.96], [-2.0, 5.76, 14.72], [-7.98, -2.3, 15.33], [-2.0, 3.46, 17.35], [-2.0, 5.76, 19.38], [-7.98, -2.3, 19.98], [-2.0, 5.76, 21.74], [-7.97, -2.29, 22.41], [-2.06, 3.55, 24.41], [-1.89, 5.84, 26.71], [-7.96, -2.44, 27.26], [-2.0, -1.15, 7.57], [-2.0, 8.06, 8.14], [-3.99, 6.92, 10.25], [-2.0, -1.15, 12.35], [-2.0, 8.06, 12.96], [-2.0, -1.15, 14.72], [-2.0, 8.06, 15.33], [-3.99, 6.91, 17.35], [-2.0, -1.15, 19.38], [-2.0, 8.06, 19.98], [-2.0, -1.15, 21.74], [-1.99, 8.04, 22.43], [-4.04, 6.81, 24.5], [-2.17, -1.32, 26.58], [-2.17, 8.07, 26.82], [-8.4, 0.32, 47.19], [-3.43, 7.64, 48.43], [-2.14, 6.04, 47.51], [-3.83, 8.65, 47.23], [-0.94, -0.42, 46.99], [-7.97, 3.49, 46.07], [-0.57, 1.49, 46.02], [-0.99, 4.48, 45.98], [-3.54, 7.57, 45.92], [-3.67, 5.01, 45.79], [-4.49, 6.37, 45.34], [-8.25, 3.2, 44.52], [-7.35, -6.07, 44.01], [-8.67, 1.69, 44.08], [-6.82, 3.63, 43.81], [-2.27, 4.44, 43.74], [-4.7, 6.41, 43.75], [-1.99, 6.59, 42.74], [-9.12, 1.05, 42.64], [-0.61, 1.03, 41.9], [-2.06, 9.01, 41.81], [-7.79, 0.82, 41.72], [-3.63, 4.25, 41.65], [-1.07, 3.81, 41.54], [-4.15, 7.08, 41.45], [-2.45, 3.58, 40.73], [-7.66, 3.71, 40.63], [-0.55, 0.2, 39.63], [-8.74, 1.88, 39.63], [-2.67, 7.04, 39.48], [-2.4, 4.33, 39.28], [-8.28, -0.85, 39.23], [-1.85, 5.79, 38.81], [-0.75, 0.39, 38.04], [-7.29, 1.85, 37.62], [-8.19, -5.06, 37.57], [-1.93, 9.5, 37.37], [-3.84, 7.76, 37.22], [-2.04, 5.98, 37.22], [-4.91, 5.93, 36.21], [-8.13, -4.31, 36.12], [-8.43, 2.55, 35.4], [-6.52, 4.1, 35.3], [-6.95, -4.98, 35.2], [-2.79, -1.55, 35.13], [-2.53, 7.53, 35.04], [-1.98, 5.15, 34.95], [-3.45, 8.58, 34.21], [-0.64, -0.4, 34.12], [-7.8, 2.91, 33.12], [-0.37, 1.73, 33.13], [-8.78, -2.62, 33.0], [-3.88, 7.98, 32.75], [-3.26, 5.37, 32.79], [-4.33, 6.48, 32.3], [-8.09, 3.0, 31.54], [-9.34, 3.99, 31.28], [-8.09, 1.46, 30.89], [-6.76, 3.75, 30.93], [-2.12, 4.7, 30.72], [-4.63, 6.27, 30.74], [-1.8, 6.62, 29.52], [-8.76, 0.93, 29.41], [-0.51, 0.76, 29.15], [-9.18, 2.4, 28.89], [-7.51, 0.52, 28.44], [-3.42, -1.41, 47.19], [-6.42, -1.0, 48.43], [-5.13, -2.6, 47.51], [-6.83, 0.01, 47.23], [-5.93, 1.31, 46.99], [-2.98, 1.76, 46.07], [-5.56, 3.22, 46.02], [-5.97, 6.2, 45.98], [-6.53, -1.07, 45.92], [-6.67, -3.63, 45.79], [-7.49, -2.27, 45.34], [-3.26, 1.47, 44.52], [-4.35, 2.57, 44.01], [-3.68, -0.04, 44.08], [-1.83, 1.9, 43.81], [-5.26, -4.2, 43.74], [-7.69, -2.23, 43.75], [-4.99, -2.05, 42.74], [-4.14, -0.68, 42.64], [-5.6, 2.76, 41.9], [-5.05, 0.38, 41.81], [-2.8, -0.91, 41.72], [-6.62, -4.39, 41.65], [-6.06, 5.54, 41.54], [-7.14, -1.56, 41.45], [-7.44, 5.31, 40.73], [-2.67, 1.98, 40.63], [-5.54, 1.93, 39.63], [-3.75, 0.15, 39.63], [-5.66, -1.6, 39.48], [-5.39, -4.31, 39.28], [-3.29, -2.58, 39.23], [-4.84, -2.85, 38.81], [-5.74, 2.12, 38.04], [-2.3, 0.12, 37.62], [-5.19, 3.58, 37.57], [-4.92, 0.86, 37.37], [-6.83, -0.88, 37.22], [-5.04, -2.66, 37.22], [-7.9, -2.71, 36.21], [-5.14, 4.33, 36.12], [-3.44, 0.82, 35.4], [-1.53, 2.38, 35.3], [-3.96, 3.66, 35.2], [-7.77, 0.18, 35.13], [-5.52, -1.11, 35.04], [-4.98, -3.49, 34.95], [-6.45, -0.08, 34.19], [-5.58, 1.28, 34.04], [-2.86, 1.46, 33.04], [-5.37, 3.49, 33.16], [-5.77, 6.07, 33.0], [-6.86, -0.75, 32.76], [-6.31, -3.4, 32.69], [-7.37, -2.22, 32.26], [-3.08, 1.68, 31.47], [-4.05, 2.94, 31.13], [-3.79, 0.43, 30.71], [-1.64, 2.12, 30.85], [-4.97, -3.96, 30.75], [-7.7, -2.33, 30.7], [-4.65, -1.91, 29.96], [-3.73, -0.69, 29.47], [-5.81, 1.84, 29.61], [-4.49, 0.17, 28.27], [-2.2, -0.92, 29.07]], "relaxed_positions_A": [[-5.99, -1.15, 7.57], [-3.99, -2.3, 8.14], [-5.99, -3.45, 10.25], [-5.99, -1.15, 12.35], [-3.99, -2.3, 12.96], [-5.99, -1.15, 14.72], [-3.99, -2.3, 15.33], [-5.99, -3.46, 17.35], [-5.99, -1.15, 19.38], [-3.99, -2.3, 19.98], [-5.99, -1.15, 21.74], [-3.98, -2.3, 22.35], [-5.87, -3.43, 24.33], [-5.98, -1.33, 26.67], [-4.08, -2.69, 27.0], [-7.98, 2.3, 7.57], [-5.99, 1.15, 8.14], [-7.98, 0.0, 10.25], [-7.98, 2.3, 12.35], [-5.99, 1.15, 12.96], [-7.98, 2.3, 14.72], [-5.99, 1.15, 15.33], [-7.98, 0.0, 17.35], [-7.98, 2.3, 19.38], [-5.99, 1.15, 19.98], [-7.98, 2.3, 21.74], [-5.99, 1.15, 22.36], [-7.87, 0.01, 24.47], [-8.14, 2.43, 26.47], [-5.91, 2.88, 27.48], [-3.99, 2.3, 7.57], [-2.0, 1.15, 8.14], [-3.99, 0.0, 10.25], [-3.99, 2.3, 12.35], [-2.0, 1.15, 12.96], [-3.99, 2.3, 14.72], [-2.0, 1.15, 15.33], [-3.99, 0.0, 17.35], [-3.99, 2.3, 19.38], [-2.0, 1.15, 19.98], [-3.99, 2.3, 21.74], [-2.0, 1.16, 22.35], [-4.03, 0.02, 24.48], [-3.82, 2.41, 26.4], [-1.78, 1.5, 27.17], [-5.99, 5.76, 7.57], [-3.99, 4.61, 8.14], [-5.99, 3.46, 10.25], [-5.99, 5.76, 12.35], [-3.99, 4.61, 12.96], [-5.99, 5.76, 14.72], [-3.99, 4.61, 15.33], [-5.99, 3.46, 17.35], [-5.99, 5.76, 19.38], [-3.99, 4.61, 19.98], [-5.99, 5.76, 21.74], [-4.01, 4.61, 22.33], [-6.0, 3.42, 24.35], [-5.93, 5.43, 26.51], [-3.74, 4.63, 27.11], [-7.98, -4.61, 7.57], [-7.98, 4.61, 8.14], [-0.0, 0.0, 10.25], [-7.98, -4.61, 12.35], [-7.98, 4.61, 12.96], [-7.98, -4.61, 14.72], [-7.98, 4.61, 15.33], [0.0, 0.0, 17.35], [-7.98, -4.61, 19.38], [-7.98, 4.61, 19.98], [-7.98, -4.61, 21.74], [-7.98, 4.61, 22.34], [-0.05, -0.01, 24.35], [-7.93, -4.44, 26.06], [-8.3, 4.78, 27.24], [-2.0, 5.76, 7.57], [-7.98, -2.3, 8.14], [-2.0, 3.46, 10.25], [-2.0, 5.76, 12.35], [-7.98, -2.3, 12.96], [-2.0, 5.76, 14.72], [-7.98, -2.3, 15.33], [-2.0, 3.46, 17.35], [-2.0, 5.76, 19.38], [-7.98, -2.3, 19.98], [-2.0, 5.76, 21.74], [-7.97, -2.29, 22.35], [-2.04, 3.54, 24.31], [-1.88, 5.85, 26.54], [-7.94, -2.39, 27.03], [-2.0, -1.15, 7.57], [-2.0, 8.06, 8.14], [-3.99, 6.92, 10.25], [-2.0, -1.15, 12.35], [-2.0, 8.06, 12.96], [-2.0, -1.15, 14.72], [-2.0, 8.06, 15.33], [-3.99, 6.91, 17.35], [-2.0, -1.15, 19.38], [-2.0, 8.06, 19.98], [-2.0, -1.15, 21.74], [-1.99, 8.05, 22.37], [-4.04, 6.8, 24.37], [-2.19, -1.4, 26.39], [-2.16, 8.08, 26.68], [-8.43, 0.28, 46.98], [-3.46, 7.6, 48.22], [-2.17, 6.0, 47.3], [-3.86, 8.61, 47.02], [-0.97, -0.46, 46.78], [-8.0, 3.45, 45.86], [-0.6, 1.45, 45.81], [-1.02, 4.44, 45.77], [-3.57, 7.53, 45.71], [-3.7, 4.97, 45.57], [-4.52, 6.33, 45.13], [-8.28, 3.16, 44.31], [-7.38, -6.11, 43.8], [-8.7, 1.65, 43.86], [-6.85, 3.59, 43.6], [-2.3, 4.4, 43.53], [-4.73, 6.37, 43.54], [-2.02, 6.55, 42.53], [-9.15, 1.01, 42.43], [-0.64, 0.99, 41.69], [-2.09, 8.98, 41.6], [-7.82, 0.78, 41.5], [-3.66, 4.21, 41.43], [-1.1, 3.77, 41.33], [-4.18, 7.04, 41.24], [-2.48, 3.54, 40.51], [-7.69, 3.67, 40.42], [-0.58, 0.16, 39.42], [-8.77, 1.84, 39.42], [-2.7, 7.01, 39.27], [-2.43, 4.29, 39.06], [-8.31, -0.89, 39.02], [-1.88, 5.75, 38.6], [-0.78, 0.35, 37.83], [-7.32, 1.81, 37.41], [-8.22, -5.1, 37.36], [-1.96, 9.47, 37.16], [-3.87, 7.72, 37.01], [-2.07, 5.94, 37.01], [-4.94, 5.89, 36.0], [-8.16, -4.35, 35.91], [-8.46, 2.51, 35.19], [-6.55, 4.07, 35.09], [-6.99, -5.02, 34.99], [-2.82, -1.59, 34.92], [-2.56, 7.5, 34.83], [-2.02, 5.11, 34.74], [-3.48, 8.55, 34.0], [-0.66, -0.42, 33.93], [-7.81, 2.81, 32.91], [-0.41, 1.71, 32.92], [-8.77, -2.66, 32.83], [-3.9, 7.96, 32.53], [-3.25, 5.35, 32.56], [-4.35, 6.45, 32.1], [-8.13, 2.93, 31.33], [-9.4, 3.9, 31.1], [-8.12, 1.39, 30.65], [-6.8, 3.7, 30.73], [-2.15, 4.7, 30.48], [-4.65, 6.24, 30.53], [-1.8, 6.6, 29.22], [-8.76, 0.91, 29.14], [-0.57, 0.69, 28.98], [-9.11, 2.42, 28.67], [-7.5, 0.52, 28.15], [-3.45, -1.45, 46.98], [-6.45, -1.04, 48.22], [-5.16, -2.63, 47.3], [-6.86, -0.03, 47.02], [-5.96, 1.27, 46.78], [-3.01, 1.72, 45.86], [-5.59, 3.18, 45.81], [-6.0, 6.17, 45.77], [-6.56, -1.11, 45.71], [-6.7, -3.67, 45.57], [-7.52, -2.31, 45.13], [-3.29, 1.43, 44.31], [-4.38, 2.53, 43.8], [-3.71, -0.08, 43.86], [-1.86, 1.86, 43.6], [-5.29, -4.24, 43.53], [-7.72, -2.27, 43.54], [-5.02, -2.09, 42.53], [-4.17, -0.72, 42.43], [-5.63, 2.72, 41.69], [-5.08, 0.34, 41.6], [-2.84, -0.95, 41.5], [-6.65, -4.43, 41.43], [-6.09, 5.5, 41.33], [-7.17, -1.59, 41.24], [-7.47, 5.27, 40.51], [-2.7, 1.94, 40.42], [-5.57, 1.89, 39.42], [-3.78, 0.11, 39.42], [-5.69, -1.63, 39.27], [-5.42, -4.35, 39.06], [-3.32, -2.62, 39.02], [-4.87, -2.89, 38.6], [-5.77, 2.08, 37.83], [-2.33, 0.08, 37.41], [-5.22, 3.54, 37.36], [-4.95, 0.83, 37.16], [-6.86, -0.92, 37.01], [-5.07, -2.7, 37.01], [-7.93, -2.75, 36.0], [-5.17, 4.29, 35.91], [-3.47, 0.78, 35.19], [-1.56, 2.34, 35.09], [-3.99, 3.62, 34.99], [-7.81, 0.14, 34.92], [-5.55, -1.14, 34.83], [-5.01, -3.53, 34.74], [-6.48, -0.11, 33.98], [-5.6, 1.26, 33.86], [-2.89, 1.4, 32.82], [-5.41, 3.45, 32.94], [-5.77, 6.03, 32.81], [-6.87, -0.77, 32.54], [-6.31, -3.43, 32.43], [-7.39, -2.24, 32.04], [-3.11, 1.66, 31.25], [-4.1, 2.91, 30.93], [-3.79, 0.42, 30.45], [-1.66, 2.12, 30.65], [-4.97, -4.0, 30.48], [-7.77, -2.32, 30.49], [-4.7, -1.92, 29.74], [-3.78, -0.71, 29.21], [-5.84, 1.83, 29.37], [-4.54, 0.15, 28.01], [-2.25, -0.97, 28.79]], "largest_force_eV_per_A": 0.012}, "notes_on_the_results": {"warnings": ["The joined cell has rearranged, moving an atom of O in Nd₂O₂Se by 1.8 Å, and another search could end elsewhere."]}, "run_times": ["structure search with the learned potential PET-MAD and D3 (237 atoms): 872 s on 16 vCPUs (AMD EPYC).", "r²SCAN+rVV10 potentials and edges of a bulk crystal in our DFT code, 2 runs (5 to 44 atoms): 5 to 11 s each on 16 vCPUs (AMD EPYC).", "HSE06 band edges of a bulk crystal in our DFT code (5 atoms): 28 s on 16 vCPUs (AMD EPYC).", "HSE06 band edges of a bulk crystal in our DFT code (44 atoms): 19 s on 60 vCPUs (AMD EPYC).", "r²SCAN+rVV10 relaxation of a slab in our DFT code, 5 runs (105 to 237 atoms): 130 to 4,111 s each on 16 vCPUs (Intel Xeon).", "r²SCAN+rVV10 single point of a slab in our DFT code, 5 runs (105 to 237 atoms): 32 to 378 s each on 16 vCPUs (AMD EPYC, Intel Xeon)."]}